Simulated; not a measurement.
{"film": "amorphous In–Ga oxide (In:Ga = 1:1)", "defect": "one added F", "series": "Added F atoms in amorphous In–Ga oxide (In:Ga = 1:1), from site to site", "method": "Plane-wave PAW DFT in our DFT code, at the one k-point (¼, ¼, ¼) and at the film's own fixed lattice. r²SCAN found the structures, with the middle of a smooth cutoff at 330 eV in the searches and then at 540 eV. HSE06, DD-PBE0 and HISS are single points at those structures, at 510 eV. DD-PBE0 has 1/ε∞ = 0.275 of exact exchange, by the film's calculated ε∞, and HISS is a double range-separated hybrid. An even number of electrons was relaxed without spin, and then tested for a lower magnetic state in r²SCAN, but not in the hybrids. \"HSE06, relaxed\" is no single point, but has each structure converged again in HSE06. At each charge DFT relaxed starting structures about the site. Where a first round of those gave a form of the wanted sort, with an even number of electrons, a learned potential proposed more. The lowest form of that sort was taken, which needn't be the lowest in the cell. Where hops were searched, it then settled, step by step, into any lower minimum that it reaches with its charge kept, either over less than 0.2 eV or, if that minimum is no hop away, by a way no higher than its lowest hop. The film wasn't annealed about it. Only the ion F⁻ was searched, between the film's atoms or in the place of an O that it pushes out. The first starts lay within about 3.5 Å of the chosen O, and were followed wherever they relaxed to. A hop moves the defect by over 1.5 Å, or changes which anions are bonded to each other. It keeps its charge all the way, and in r²SCAN has a barrier back of at least 0.15 eV. Ways on which the charge leaves for a band weren't aimed at, and don't count. A move of under 2.5 Å counts only if the ion both loses a metal and gains one. Changing places with an O was hardly searched. A hop may only cross the void that it's in, and leaving that can take several times as much, so the lowest doesn't show how mobile it is. A hop's barrier is r²SCAN's highest saddle over the start, with no zero-point energy or correction for images. Where it has several, those within 0.1 eV of that one were tested too, and some lower ones, as where its prefactor is large. Its rate adds the waiting time over any of them that lengthens the wait by a quarter or more in some method. An untested one may still be the slowest. A rate is along that one way, and counts no time in any minimum but the start. A hop's end may fall further. A single hop may be undone, so these aren't the activation energies of diffusion. Climbing-image nudged elastic bands (NEBs) ran towards the likeliest neighbouring minima. A saddle was sought at each hump, and any that converged was relaxed down both sides, until saddles, or NEBs with no hump, joined the two ends, or a few rounds had run. The lowest hops found are given, with each sort of end in turn. Rates are from harmonic transition-state theory with quantum modes and no thermal expansion, times Skodje and Truhlar's tunnelling factor for a parabolic barrier. A prefactor is one saddle's rate divided by exp(−barrier/kT), so it includes the zero-point energy, which the barrier leaves out. Every method's rate has r²SCAN's prefactor, in which any other mode within 15 cm⁻¹ of zero counts as 15. The modes are the whole cell's, at the lower cutoff. Structures and charges are r²SCAN's. A way that was still unjoined after a few rounds of NEBs was dropped, unless those put it under every joined hop, in which case more were run. In, Ga and Zn count as bonded to O, F or N within 2.65, 2.35 and 2.5 Å, and to Cl within 0.35 more. Two anions are bonded within 2.1 Å, or 2.3 with Cl. A metal's count of O leaves out an added O₂. Its bond to O is broken or made if it passes that length by 0.15 Å on both sides.", "film's_making": "The film is modelled by 8 cubic, periodic and stoichiometric cells of 180 atoms, with no surface and no hydrogen of their own. A learned potential cooled each from a melt, at 10 K/ps from 1,900 to 700 K, at no pressure. r²SCAN relaxed the cells to zero pressure, though a cube keeps a shear stress of about 1 GPa, and aged them: it put a vacancy (neutral, and +2) or a proton at each O, or a hydride beside each metal atom, relaxed, undid that and relaxed again, and kept any form that was over 0.04 eV lower with no O–O or metal–metal bond. A wider search can still find lower ones. A sputtered or ALD film isn't made so, and its structure may differ.", "known_errors": "At 14 sites of seven such defects in two compositions, r²SCAN's search was repeated with about twice the starts and paths. Two, of F and Cl in an O's place, found lower starts and hadn't ended. Of the others' 14 lowest barriers, eight stayed within 0.05 eV, and six fell, by 3 to 23%, so a lower hop is often missed. Converged again in cells four times as large, in r²SCAN at the lower cutoff, 13 barriers moved by 0.06 eV (root mean square; 4% of their mean), and one of them by about 20%. Another, which moves 26 atoms, didn't converge there. At the same structures, 94 r²SCAN barriers, none of them O₂'s, differed in VASP by 0.05 eV (root mean square; 4% of their mean), and the oxide ion's by 9%. Against the RPA at the same structures, 131 barriers of F, Cl, N₂ and the oxide ion differed by 8% in r²SCAN, 4% in HSE06, 5% in DD-PBE0 and 14% in HISS (root mean squares, over their mean of 1.3 eV). These defects' prefactors weren't tested, and nor was the harmonic approximation.", "lab_check": "We know of no measured barrier or rate that is surely this defect's, so these values are unchecked.", "cell": {"atoms": "In36 Ga36 O108", "side_Å": 13.26, "film's_density_g/cm³": 6.02}, "site": "cell 7, site 87, an O that was chosen at random, apart from its cell's others", "charges": [{"charge": "−1", "start": {"it_is": "a fluoride ion", "its_anions": [{"atom": "F", "its_metals_(and_how_many_O_each_has)": "In at 2.26 Å (5 O), In at 2.30 Å (5 O)", "Bader_charge_e": -0.82}]}, "search": "21 relaxations at neighbouring places, 27 NEBs and 32 saddles, some of which may be the same", "hops": [{"hop": "F moves to another place", "its_move_Å": 2.65, "its_metals": {"kept": "In", "lost": "In", "gained": "InGa"}, "saddles_on_the_way": 2, "at_the_highest": "a rearrangement on the way", "film's_change": {"furthest_move": "F by 2.65 Å", "move_over_0.5_Å": "1 F and 5 O", "bonds_broken": "3 In–O and 1 Ga–O", "bonds_made": "2 In–O and 1 Ga–O"}, "saddle": {"its_unstable_mode_moves_most": "O", "its_anions": [{"atom": "F", "its_metals_(and_how_many_O_each_has)": "Ga at 2.07 Å (4 O), In at 2.22 Å (4 O), In at 2.44 Å (5 O)", "Bader_charge_e": -0.8}], "moving_O's_metals": "Ga at 1.82 Å (4 O), In at 2.10 Å (5 O), In at 2.52 Å (5 O)", "atoms_within_3.5_Å_of_the_moving_O_xyz": "O 0.00 0.00 0.00; Ga -0.95 1.14 1.05; In 2.04 -0.22 0.45; In -0.50 -2.40 0.58; In 0.47 0.99 -2.51; O 0.38 -1.09 -2.54; O -2.53 0.11 1.17; O 1.52 -2.20 0.93; O 2.32 1.09 -1.35; O -0.70 1.11 2.88; O -1.81 2.71 0.66; O -2.41 -2.34 -0.18; Ga -3.30 -0.60 -0.41; O 2.66 1.01 1.91; O 1.20 3.07 1.11", "imaginary_wavenumber_cm⁻¹": 60}, "end": {"it_is": "a fluoride ion", "its_anions": [{"atom": "F", "its_metals_(and_how_many_O_each_has)": "Ga at 2.06 Å (4 O), In at 2.20 Å (4 O), In at 2.51 Å (5 O)", "Bader_charge_e": -0.8}]}, "end_over_the_start_eV": {"r²SCAN": 0.78, "HSE06": 0.81, "DD-PBE0": 0.82, "HISS": 0.92, "HSE06, relaxed": 0.81}, "barrier_eV": {"r²SCAN": 0.95, "HSE06": 0.94, "DD-PBE0": 0.94, "HISS": 0.97, "HSE06, relaxed": 0.96}, "barrier's_range_across_methods": {"eV": 0.03, "percent_of_their_mean": 3}, "zero-point_change_eV": 0.02, "rates": {"100 °C": {"prefactor_THz": 2.7, "log10_of_the_rate_per_second": {"r²SCAN": -0.4, "HSE06": -0.3, "DD-PBE0": -0.2, "HISS": -0.7, "HSE06, relaxed": -0.6}, "range_in_decades": 0.4}, "250 °C": {"prefactor_THz": 3.0, "log10_of_the_rate_per_second": {"r²SCAN": 3.3, "HSE06": 3.4, "DD-PBE0": 3.4, "HISS": 3.1, "HSE06, relaxed": 3.2}, "range_in_decades": 0.3}, "400 °C": {"prefactor_THz": 3.1, "log10_of_the_rate_per_second": {"r²SCAN": 5.4, "HSE06": 5.5, "DD-PBE0": 5.5, "HISS": 5.2, "HSE06, relaxed": 5.3}, "range_in_decades": 0.2}}}, {"hop": "F moves to another place", "its_move_Å": 3.44, "its_metals": {"kept": "none", "lost": "In2", "gained": "In2Ga"}, "saddles_on_the_way": 2, "film's_change": {"furthest_move": "F by 3.44 Å", "move_over_0.5_Å": "1 F and 1 O", "bonds_broken": "3 Ga–O"}, "saddle": {"its_unstable_mode_moves_most": "F", "its_anions": [{"atom": "F", "its_metals_(and_how_many_O_each_has)": "Ga at 1.97 Å (4 O), In at 2.46 Å (5 O)", "Bader_charge_e": -0.82}], "atoms_within_3.5_Å_of_the_moving_F_xyz": "F 0.00 0.00 0.00; Ga 0.64 -1.22 1.40; In -1.10 -0.56 -2.13; O -0.59 -0.14 2.39; O 0.99 -0.47 -2.27; O -2.46 0.17 -0.67; O 2.13 -1.38 0.32; Ga 1.73 1.17 -1.76; O 0.20 -2.97 0.57; In -2.67 -0.12 1.49; O -1.02 1.67 -2.39; O 1.25 2.79 -1.03; In 1.44 -2.63 -1.28; Ga -2.50 1.93 -1.31; Ga 3.37 -0.09 0.81; O -0.58 -2.62 -2.22", "imaginary_wavenumber_cm⁻¹": 90}, "end": {"it_is": "a fluoride ion", "its_anions": [{"atom": "F", "its_metals_(and_how_many_O_each_has)": "Ga at 1.94 Å (4 O), In at 2.22 Å (5 O), In at 2.63 Å (6 O)", "Bader_charge_e": -0.82}]}, "end_over_the_start_eV": {"r²SCAN": 0.83, "HSE06": 0.69, "DD-PBE0": 0.65, "HISS": 0.49, "HSE06, relaxed": 0.73}, "barrier_eV": {"r²SCAN": 0.99, "HSE06": 0.87, "DD-PBE0": 0.85, "HISS": 0.74, "HSE06, relaxed": 0.91}, "barrier's_range_across_methods": {"eV": 0.25, "percent_of_their_mean": 29}, "zero-point_change_eV": 0.05, "rates": {"100 °C": {"prefactor_THz": 1.3, "log10_of_the_rate_per_second": {"r²SCAN": -1.3, "HSE06": 0.4, "DD-PBE0": 0.6, "HISS": 2.1, "HSE06, relaxed": -0.1}, "range_in_decades": 3.4}, "250 °C": {"prefactor_THz": 1.7, "log10_of_the_rate_per_second": {"r²SCAN": 2.7, "HSE06": 3.8, "DD-PBE0": 4.0, "HISS": 5.1, "HSE06, relaxed": 3.5}, "range_in_decades": 2.4}, "400 °C": {"prefactor_THz": 1.9, "log10_of_the_rate_per_second": {"r²SCAN": 4.8, "HSE06": 5.8, "DD-PBE0": 5.9, "HISS": 6.7, "HSE06, relaxed": 5.5}, "range_in_decades": 1.9}}}], "barriers_of_the_other_hops_that_were_found,_in_r²SCAN_at_the_lower_cutoff_eV": [1.52, 1.78, 1.82, 1.85, 2.06, 2.14, 2.2, 2.53]}], "note_on_the_runs": "A run of rough relaxations has up to four, with the time of all and the steps of the longest.", "run_times": ["rough r²SCAN relaxations of a search, in our DFT code, 6 runs (181 atoms): 264 to 1,710 s each on 4 vCPUs (AMD EPYC, Intel Xeon).", "rough r²SCAN bands, with their saddles and descents, in our DFT code, 27 runs (181 atoms): 214 to 14,936 s each on 4 vCPUs (AMD EPYC, Intel Xeon).", "r²SCAN saddle search and single point, in our DFT code, 2 runs (181 atoms): 350 to 363 s each on 8 vCPUs (Intel Xeon).", "single points in HSE06, DD-PBE0, HISS, with the search for lower states, in our DFT code, 2 runs (181 atoms): 48 to 65 s each on one H100.", "HSE06 saddle search and single point, in our DFT code (181 atoms): 32 s on one H100.", "r²SCAN relaxation and single point, in our DFT code, 2 runs (181 atoms): 331 to 475 s each on 8 vCPUs (Intel Xeon).", "single points in HSE06, DD-PBE0, HISS, with the search for lower states, in our DFT code, 2 runs (181 atoms): 745 to 1,679 s each on 16 vCPUs (AMD EPYC, Intel Xeon).", "HSE06 relaxation and single point, in our DFT code, 2 runs (181 atoms): 24 s each on one H100.", "the whole cell's rough r²SCAN force constants, by finite differences, in our DFT code, 3 runs (181 atoms): 255 to 271 s each on one H100.", "HSE06 saddle search and single point, in our DFT code (181 atoms): 674 s on 16 vCPUs (AMD EPYC)."]}